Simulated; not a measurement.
{"series": "Adsorption of HBr on bare oxides, beyond DFT", "what_changes": "the oxide", "about": "These values are gathered from the members' own records, and the series may have further members that aren't given here. A pair of members is compared in the methods that have both. The methods disagree on it if two put it in opposite orders, each by more than any stated margin, and it's otherwise too close to tell if one is within that margin. Signs are counted likewise. A percentage is null where the mean size is within the margin. Agreement between methods doesn't show that they're right.", "quantities": [{"quantity": "adsorption energy, in eV", "methods_and_checks": ["Plane-wave PAW DFT, with one adsorbate in a periodic slab's cell. A learned potential proposed the poses, r²SCAN+rVV10 relaxed the best, and the other functionals took its lowest structure, which they relaxed again on metals and left as it was elsewhere, so another form may be lower in them. Each value is for the lowest structure found in which the adsorbate stays whole, counted from the clean slab and the free adsorbate, and is negative for binding. A member that reacted in every start, or in effect in its lowest structure, is missing. Reactions weren't searched for and no barrier was calculated, so a member with no remark on a lower product may be only metastable too. Members can also differ in their cell, as each one's coverage shows, and unlike surfaces in their slab's thickness and in how fully they're ended. The methods beyond DFT are single points on r²SCAN+rVV10's structures. The RPA takes the whole slab and PBEsol's orbitals, and rSE adds renormalised single excitations. A CCSD(T)-corrected value is RPA+rSE's on the slab, or failing that r²SCAN+rVV10's, plus CCSD(T)'s difference from it on a capped cluster."], "members": [{"member": "bare anatase TiO₂(101)", "note": "0.9 per nm²; Br bonded to the surface's Ti at 3.02 Å; the search also met a lower product of a reaction, at -1.14 eV in r²SCAN+rVV10; in r²SCAN+rVV10 its class is unchecked against measurements; in RPA+rSE its class is unchecked against measurements", "RPA+rSE": -0.48, "RPA": -0.34, "r²SCAN+rVV10": -0.44, "rev-vdW-DF2": -0.35, "RPBE-D3": -0.32, "HSE06-D3": -0.48, "ωB97M-V": -0.43}, {"member": "bare monoclinic ZrO₂(-111)", "note": "0.8 per nm²; Br bonded to the surface's Zr at 3.09 Å; the search also met a lower product of a reaction, at -2.24 eV in r²SCAN+rVV10; in r²SCAN+rVV10 its class is unchecked against measurements; in RPA+rSE its class is unchecked against measurements", "RPA+rSE": -0.49, "RPA": -0.38, "r²SCAN+rVV10": -0.47, "rev-vdW-DF2": -0.39, "RPBE-D3": -0.33, "HSE06-D3": -0.51, "ωB97M-V": -0.48}, {"member": "bare monoclinic HfO₂(-111)", "note": "0.8 per nm²; Br bonded to the surface's Hf at 3.05 Å; the search also met a lower product of a reaction, at -2.30 eV in r²SCAN+rVV10; in r²SCAN+rVV10 its class is unchecked against measurements; in RPA+rSE its class is unchecked against measurements", "RPA+rSE": -0.51, "RPA": -0.4, "r²SCAN+rVV10": -0.5, "rev-vdW-DF2": -0.41, "RPBE-D3": -0.36, "HSE06-D3": -0.53, "ωB97M-V": -0.51}], "agreement": {"margin": 0.05, "all methods": {"on_each_member's_sign": {"agree": 3, "disagree": 0}, "on_each_pair's_order": {"agree": 0, "disagree": 0, "too_close_to_tell": 3}}, "RPA against RPA+rSE": {"on_each_member's_sign": {"agree": 3, "disagree": 0}, "on_each_pair's_order": {"agree": 0, "disagree": 0, "too_close_to_tell": 3}, "mean_difference": 0.12, "mean_absolute_difference_as_percent_of_the_mean_size": 24.3, "mean_absolute_difference_in_changes_between_members_as_percent_of_their_mean_size": null}, "r²SCAN+rVV10 against RPA+rSE": {"on_each_member's_sign": {"agree": 3, "disagree": 0}, "on_each_pair's_order": {"agree": 0, "disagree": 0, "too_close_to_tell": 3}, "mean_difference": 0.0233, "mean_absolute_difference_as_percent_of_the_mean_size": 4.7, "mean_absolute_difference_in_changes_between_members_as_percent_of_their_mean_size": null}, "rev-vdW-DF2 against RPA+rSE": {"on_each_member's_sign": {"agree": 3, "disagree": 0}, "on_each_pair's_order": {"agree": 0, "disagree": 0, "too_close_to_tell": 3}, "mean_difference": 0.11, "mean_absolute_difference_as_percent_of_the_mean_size": 22.3, "mean_absolute_difference_in_changes_between_members_as_percent_of_their_mean_size": null}, "RPBE-D3 against RPA+rSE": {"on_each_member's_sign": {"agree": 3, "disagree": 0}, "on_each_pair's_order": {"agree": 0, "disagree": 0, "too_close_to_tell": 3}, "mean_difference": 0.157, "mean_absolute_difference_as_percent_of_the_mean_size": 31.8, "mean_absolute_difference_in_changes_between_members_as_percent_of_their_mean_size": null}, "HSE06-D3 against RPA+rSE": {"on_each_member's_sign": {"agree": 3, "disagree": 0}, "on_each_pair's_order": {"agree": 0, "disagree": 0, "too_close_to_tell": 3}, "mean_difference": -0.0133, "mean_absolute_difference_as_percent_of_the_mean_size": 2.7, "mean_absolute_difference_in_changes_between_members_as_percent_of_their_mean_size": null}, "ωB97M-V against RPA+rSE": {"on_each_member's_sign": {"agree": 3, "disagree": 0}, "on_each_pair's_order": {"agree": 0, "disagree": 0, "too_close_to_tell": 3}, "mean_difference": 0.02, "mean_absolute_difference_as_percent_of_the_mean_size": 4.1, "mean_absolute_difference_in_changes_between_members_as_percent_of_their_mean_size": null}}}]}